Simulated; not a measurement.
{"formula": "Y2Pd6Si", "space_group": "R-3m", "property": "plasma frequency and Fermi velocity", "method": {"name": "r²SCAN", "program": "The DFT code and BoltzTraP2 26.3.1", "known_error": "In our tests on 28 metals, its plasma frequencies missed the measured ones by 13% in the median and were mostly too high, most of all in the magnets Fe and FeSn, at 1.7 and 2.6 times the measured."}, "notes": ["BoltzTraP2 interpolated the bands from 366 irreducible k-points. The sums over the Fermi surface are at 300 K, without spin–orbit coupling. The plasma frequency is Drude's, unscreened. All electrons are taken to have one mean free path λ, which isn't calculated. Correlations that make electrons heavier are left out."], "caution": "The crystal's structure or ground state is in some doubt; see the notes after the results.", "values": {"plasma_frequency_eV": 4.48, "rms_fermi_velocity_1e5_m_per_s": 6.52, "resistivity_times_mean_free_path_1e-16_ohm_m2": 17.3, "lowest_plasma_frequency_eV": 3.54, "highest_plasma_frequency_eV": 5.92, "resistivity_times_mean_free_path_along_best_axis_1e-16_ohm_m2": 10.7, "resistivity_times_mean_free_path_along_worst_axis_1e-16_ohm_m2": 25.0}, "structure": {"cell": {"a": 5.687, "c": 16.826}, "sites": [["Y", "6c", 0, 0, 0.2711], ["Pd", "18h", 0.1641, 0.8359, 0.5666], ["Si", "3a", 0, 0, 0]], "relaxed_in": "r²SCAN", "starting_structure": "a guess, made by putting other elements into another crystal's structure, and relaxing or resizing it with learned potentials"}, "ground_state": {"method": "r²SCAN", "program": "dft", "energy_above_hull_meV_per_atom": 22, "magnetic_order": "none"}, "notes_on_the_results": {"notes": ["The plasma frequency is 3.54 eV in the ab plane and 5.92 along c, with a root mean square of 4.48. On their own k-mesh, these sums have 0.31 states per eV and atom at the Fermi level.", "The resistivity times λ is 25.0 × 10⁻¹⁶ Ω m² in the ab plane and 10.7 along c, with a harmonic mean of 17.3.", "The remaining notes are on the crystal's structure and ground state.", "Learned potentials relaxed some other structures of this formula and put them higher, and DFT didn't calculate them, so one may still be lower."]}, "run_times": {"this_property": ["r²SCAN single point with band energies (9 atoms, 320 k-points, bands at 55 k-points): 14 s on 4 vCPUs (AMD EPYC).", "r²SCAN single point with band energies, 4 runs (9 atoms, 320 k-points): from 9 s (bands at 165 k-points) to 18 s (bands at 366 k-points) on 16 vCPUs, summing to 58 s.", "BoltzTraP2, band interpolation and Boltzmann transport, 3 runs (9 atoms, 4 bands): from 6 s (55 irreducible k-points) to 7 s (366 irreducible k-points) on 4 vCPUs (AMD EPYC), summing to 19 s.", "Together these used 18 vCPU-minutes."]}}